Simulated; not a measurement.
{"formula": "Cs2FeVS4", "space_group": "Fddd", "property": "orbital make-up of the electronic states", "method": {"name": "r²SCAN+rVV10, with Löwdin's projections of the states", "program": "our DFT code", "known_error": "In our tests on 61 crystals, our DFT code and VASP agreed within 0.05 eV on a centre and 1 point on a share nine times in ten, but another choice of orbitals often changes a share by 10 to 60% of itself, and typically moves a centre by 0.1 eV, or by 0.3 for an early metal's d and 0.7 for a metal's p."}, "notes": ["Our DFT code projects the states on free atoms' orbitals, made orthogonal by Löwdin's method, and our own script averages over energy, so counts and shares are approximate.", "A shell's centre is the mean energy of the middle 80% of its filled states, over all its element's atoms, and its marks are the means around their 10% and 90% points. Its count includes its share of the bonds, so a formally empty shell has one too.", "Energies are from the valence-band top, and states are counted down to −12 eV, or −17 for Cs 5p, V 3d and S 3p. A shell may have gaps between its marks, so its centre is a mean and needn't be a level. Weight in a distant band can pull a mark far out, and the centre too.", "The shares of the highest filled and the lowest empty state are means over any states that are degenerate with them. Those within 0.3 eV can differ, since a flatter band nearby can outweigh that state.", "The rest of the states lies in shells that aren't named, such as most elements' outer s, or in no orbital, as between the atoms. Most metals' empty p shells aren't projected on, so their neighbours' counts and shares take in part of that weight.", "The empty d shell of Cs isn't projected on, so the other atoms' shares take in part of that weight.", "These states are calculated without spin–orbit coupling, which would split Cs 5p.", "The remaining notes are on the crystal's structure and ground state.", "r²SCAN's large moments can open a gap in a chalcogenide or pnictide of Fe, Co or Ni that is really a metal, as FeSe is, though a real gap may also be over twice as wide.", "r²SCAN+rVV10 can choose the wrong magnetic order, or give one to a crystal that really has none."], "caution": "The crystal's structure or ground state is in some doubt; see the notes after the results.", "values": {"filled_shells": {"Cs 5p": {"electrons_per_atom": 6.0, "centre_eV": -8.36, "lower_mark_eV": -8.6, "upper_mark_eV": -8.1}, "Fe 3d": {"electrons_per_atom": 6.4, "centre_eV": -2.63, "lower_mark_eV": -4.3, "upper_mark_eV": -0.2}, "V 3d": {"electrons_per_atom": 3.8, "centre_eV": -2.48, "lower_mark_eV": null, "upper_mark_eV": -0.2}, "S 3p": {"electrons_per_atom": 4.8, "centre_eV": -2.83, "lower_mark_eV": -4.2, "upper_mark_eV": -1.1}}, "shares_within_0.3_eV_of_the_valence_band_top_percent": {"Fe 3d": 51, "V 3d": 36, "S 3p": 6, "the rest": 7}, "shares_within_0.3_eV_of_the_conduction_band_bottom_percent": {"V 3d": 61, "Fe 3d": 24, "S 3p": 11, "the rest": 5}, "shares_of_the_highest_filled_state_percent": {"Fe 3d": 57, "V 3d": 33, "S 3p": 3, "the rest": 7}, "shares_of_the_lowest_empty_state_percent": {"V 3d": 62, "Fe 3d": 27, "S 3p": 7, "the rest": 5}}, "structure": {"origin_choice": 2, "cell": {"a": 5.495, "b": 13.806, "c": 24.475}, "sites": [["Cs", "16g", 0.125, 0.125, 0.4488], ["Fe", "8a", 0.125, 0.125, 0.125], ["V", "8b", 0.125, 0.125, 0.625], ["S", "32h", 0.1156, 0.2842, 0.9255]], "relaxed_in": "r²SCAN+rVV10", "starting_structure": "a guess, made by putting other elements into another crystal's structure, and relaxing or resizing it with learned potentials"}, "ground_state": {"method": "r²SCAN+rVV10", "program": "our DFT code", "energy_above_hull_meV_per_atom": 0, "magnetic_order": "antiferromagnetic", "kind_of_order_is_decided_in_this_method": false}, "notes_on_the_results": {"notes": ["Part of V 3d lies far down, among the s bands, which pull its lower mark down to −5.9 eV, so that isn't given as a value.", "The highest energy at which Cs 5p holds most of the states is −8.13 eV, and the next band begins 3.25 eV above that.", "The remaining notes are on the crystal's structure and ground state.", "The magnetic order is undecided, since the lowest states are too close to rank with confidence."]}, "run_times": {"this_property": ["Our DFT code, r²SCAN+rVV10 single point with density of states (32 atoms, 108 k-points, 484-point k-mesh for the density of states, spin-polarised): 17 min on 16 vCPUs (Intel Xeon)."]}}